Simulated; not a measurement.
{"formula": "YTaN2", "space_group": "P6_3/mmc", "property": "Bader charges", "method": {"name": "r²SCAN, with Bader's analysis of the density", "program": "our DFT code", "known_error": "In our tests on over 100 crystals, our DFT code's and VASP's mean charges of an element differed by 0.01 e in the median, and by about 0.3 e at most, in perchlorates, where our DFT code's match a calculation with all the electrons."}, "notes": ["A Bader charge is not an oxidation state: in a salt it's usually smaller, and in an alloy it also counts how the atoms share the space.", "Our own script averages the atoms' charges, and gives any maximum of the density on a bond between two like atoms of a non-metal or metalloid to those atoms.", "Electrons between the atoms, as in an electride, count as an atom's unless the density has a maximum there.", "The values leave out spin–orbit coupling."], "caution": "The crystal's structure or ground state is in some doubt; see the notes after the results.", "values": {"mean_charges_e": {"Y": 1.85, "Ta": 1.83, "N": -1.84}, "mean_basin_volumes_Å3": {"Y": 11.9, "Ta": 12.5, "N": 11.9}}, "structure": {"cell": {"a": 3.171, "c": 11.07}, "sites": [["Y", "2a", 0, 0, 0], ["Ta", "2c", "1/3", "2/3", 0.25], ["N", "4f", "1/3", "2/3", 0.6331]], "relaxed_in": "r²SCAN", "starting_structure": "a guess, made by putting other elements into another crystal's structure, and relaxing or resizing it with learned potentials"}, "ground_state": {"method": "r²SCAN", "program": "our DFT code", "energy_above_hull_meV_per_atom": 24, "magnetic_order": "none"}, "notes_on_the_results": {"notes": ["The remaining notes are on the crystal's structure and ground state.", "The ground state's bands, in r²SCAN, touch or overlap only slightly, and that functional can close a real gap."]}, "run_times": {"this_property": ["Our DFT code, r²SCAN single point with Bader charges (8 atoms, 1,280 k-points): 15 s on 4 vCPUs (AMD EPYC)."]}}